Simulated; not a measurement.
{"material": "P6₄22 TaSi₂(10-10) on P2₁/m HfSe₃(001)", "family": "metals on semiconductors and insulators", "design": {"substrate": "HfSe3", "film": "TaSi2", "fit": 1}, "method": "One abrupt interface between two stoichiometric slabs in vacuum, at 0 K, with the film strained to the substrate. Indices are on the axes of each space group's standard setting. Each crystal was relaxed beforehand in r²SCAN+rVV10 in VASP. The learned potential PET-MAD ranked its faces and endings, and with D3 chose the arrangement, and but for magnetic metals and some other magnets set the film's thinning and inner displacements and each slab's far face, which DFT holds as they are. r²SCAN+rVV10 in our DFT code (PAW, 480 eV, dipole correction) relaxed up to 6 Å on each side of the interface, and the same atoms of each slab alone, for up to three pairs of endings. The values are those of the pair with the highest work of separation less the cost of its two cuts, which is the potential's less what the bare slabs gain in DFT. Band edges are those of the unstrained bulk crystals in HSE06, plus any spin–orbit shift from r²SCAN in VASP, lined up by the atoms' potentials in each slab's middle, and followed to the interface along any field there.", "check_against_measurements": {"summary": "The barriers were compared with published measurements on 249 pairs, whatever face was measured and with a pair's two barriers related by its measured gap, and were 0.45 eV off for electrons and 0.53 for holes (root mean square), with the largest misses on wide gaps. Their differences between two substrates under one metal beat predicting none, though for electrons only narrowly without the gaps of over 5 eV, but those between two metals on one substrate didn't: they were 0.44 eV off against 0.38, though 70% of those measured at 0.2 eV or more had the right sign. The works were compared with those of 62 pairs, mostly from liquid drops on ceramics or glass and then raised by 28% (the median by which the solid metals' calculated surface energies exceed their liquids' measured surface tensions), and were 0.76 J/m² too high on average, most of all on nitrides, SiC and diamond, and their differences were worse than predicting none (1.04 against 0.54 J/m²). The dipole is unchecked. Where two metals' barriers were calculated to differ by 0.65 eV or more, the measured difference was typically a third of that, so a ranking of metals is the calculation's, and may not hold in real contacts. The 25 electron barriers that were calculated at 0.6 eV or less, with 1.5 eV or more for holes, were 0.5 eV too low on average. About a fifth of the library was added after this comparison: most of its magnets, ordered alloys and semimetals, every crystal of over 24 atoms, and those with Pr, Nd or a noble gas. Eleven electron barriers with those metals, seven of them Cr's, were then 0.77 eV off, or 0.43 without Cr on BN, which was 2.2 eV too low. Three more were stopped unfinished.", "properties": {"electron barrier": {"bar": "missed, with an error in a change of substrate of 0.63 eV, against a bar of 0.40 and 1.31 for predicting no change", "least_change_taken_as_resolved": "0.65 eV"}, "hole barrier": {"bar": "missed, with an error in a change of substrate of 0.80 eV, against a bar of 0.40 and 1.71 for predicting no change", "least_change_taken_as_resolved": "0.8 eV"}}, "failed": {"a barrier's change between two metals on one substrate": "an error of 0.44 eV, against a bar of 0.40 and 0.38 for predicting no change", "work of separation": "an error in a change of 1.04 J/m², against a bar of 0.45 and 0.54 for predicting no change"}}, "known_limit": "Against measurements of liquid metals on crystals with a gap, this method's works of separation did worse than predicting no change. They are those of ideal, clean faces, and can be many times the measured ones, above all on diamond, SiC and nitrides.", "warnings": ["Nothing tests how far the two crystals would react in time, or whether this interface could be grown. Other faces, endings or oxygen contents can give very different values."], "caution": "Some of these results are doubtful; see the notes after them.", "substrate": {"formula": "HfSe3", "space_group": "P2_1/m", "lattice_lengths_A": [5.377, 3.723, 9.495], "face": "(001)", "cells_in_the_ending": 1, "outer_planes_before_relaxing": "Se₂, Hf at 1.6 Å, Se at 2.6 Å", "on_the_relaxed_bare_face": "each element's outermost atom lies at a depth of 0.0 Å for Se and 1.6 Å for Hf", "hse06_gap_eV": 0.83, "r2scan_rvv10_gap_without_spin_orbit_coupling_eV": 0.45, "spin_orbit_coupling_included": true, "bare_ionisation_energy_eV": 5.62, "bare_electron_affinity_eV": 4.8}, "film": {"formula": "TaSi2", "space_group": "P6_422", "lattice_lengths_A": [4.767, 4.767, 6.553], "face": "(10-10)", "cells_in_the_ending": 1, "outer_planes_before_relaxing": "Ta, Si₂ at 0.7 Å, Si at 1.3 Å, Ta₂ at 2.1 Å", "on_the_relaxed_bare_face": "each element's outermost atom lies at a depth of 0.0 Å for Ta and 0.4 Å for Si", "note": "The lattice lengths are the unstrained crystal's, and the bare levels the strained film's.", "bare_work_function_eV": 3.78}, "fit": "2 cells of TaSi₂(10-10) on 3 of HfSe₃(001), with [0001] along [1-10], in 60.1 Å² and 126 atoms; the film is strained by +0.1% and −3.9% in the plane and +0.8% along its normal", "values": {"electron_barrier_eV": 0.22, "hole_barrier_eV": 0.61, "work_of_separation_J_per_m2": 1.7, "shortest_distance_across_A": 2.61, "interface_dipole_eV": -1.24}, "standard_errors": {"electron_barrier_eV": 0.2, "hole_barrier_eV": 0.2, "interface_dipole_eV": 0.2}, "definitions": {"electron_barrier_eV": "The substrate's conduction edge less the Fermi level.", "hole_barrier_eV": "The Fermi level less the substrate's valence edge.", "work_of_separation_J_per_m2": "The energy to part the interface into two relaxed slabs, with the film still strained.", "shortest_distance_across_A": "The shortest distance between an atom of the substrate and one of the film.", "interface_dipole_eV": "How far joining raises the film's levels against the substrate's, from where a common vacuum level puts them.", "standard_errors": "Rough allowances for tied endings, a field in a slab, charge in r²SCAN's bands or a semimetal's gap on the k-mesh. They aren't statistical, and leave out the method's own error."}, "search": ["the learned potential PET-MAD, with D3's dispersion, relaxed 32 placings of 2 pairs of endings, and has a work of separation of 1.90 J/m² for this one", "HfSe₃ ends, before relaxing and in one cell of its face, in Se₂, Hf at 1.6 Å, Se at 2.6 Å", "TaSi₂ ends, before relaxing and in one cell of its face, in Ta, Si₂ at 0.7 Å, Si at 1.3 Å, Ta₂ at 2.1 Å", "TaSi₂ is chiral, and the search may have laid it in either hand"], "other_endings": ["in the same DFT with TaSi₂ ending in Si₂, Si at 0.7 Å, Ta₂ at 1.4 Å, Si at 2.2 Å, which ranks 0.51 J/m² behind: electron barrier 0.12 eV, hole barrier 0.71 eV, dipole −0.35 eV and work of separation 1.15 J/m², with a bare work function of 4.56 eV for TaSi₂ and Si–Se nearest across (its joined cell's furthest atom, of Si, moved 0.37 Å; less sure, for charge in r²SCAN's own bands)"], "bonding": "shortest distance across 2.61 Å (Ta–Se, the film's atom first); contacts within 1.17 times their covalent radii and 0.7 Å of both atoms' shortest: Ta–Se 6.7 per nm² at 2.61–2.64 Å", "structure": {"cell_A": [[3.723, 5.377, 0.0], [-7.446, 5.377, 0.0], [0.0, 0.0, 51.84]], "symbols": "Se Se Hf Se Se Hf Se Se Se Se Hf Se Se Hf Se Se Se Se Hf Se Se Hf Se Se Se Se Hf Se Se Hf Se Se Se Se Hf Se Se Hf Se Se Se Se Hf Se Se Hf Se Se Se Se Hf Se Se Hf Se Se Se Se Hf Se Se Hf Se Se Se Se Hf Se Se Hf Se Se Si Si Si Ta Ta Si Si Si Ta Si Si Si Ta Ta Si Si Si Ta Si Si Si Ta Ta Si Si Si Ta Si Si Si Ta Ta Si Si Si Ta Si Si Si Ta Ta Si Si Si Ta Si Si Si Ta Ta Si Si Si Ta", "substrate_atoms": 72, "positions_from_the_learned_potential_A": [[-6.51, 5.16, 6.62], [-2.8, 7.52, 6.64], [-0.93, 6.34, 8.24], [-4.65, 3.65, 9.23], [-2.79, 6.33, 10.21], [-2.79, 9.02, 11.2], [-0.93, 7.83, 12.8], [-4.65, 4.82, 12.83], [-2.79, 6.39, 16.04], [-2.79, 8.75, 16.07], [-0.93, 7.56, 17.67], [-4.65, 4.88, 18.65], [-2.79, 7.56, 19.64], [-6.52, 4.88, 20.62], [-4.65, 3.68, 22.21], [-0.93, 6.05, 22.25], [-2.79, 7.62, 25.46], [-2.79, 9.99, 25.49], [-4.65, 3.42, 27.09], [-0.96, 6.11, 28.11], [-2.79, 8.79, 29.05], [-2.83, 6.14, 30.08], [-4.61, 4.65, 31.55], [-0.91, 7.39, 31.69], [0.93, 5.16, 6.62], [0.92, 2.14, 6.64], [-4.66, 6.34, 8.24], [-4.65, 9.03, 9.23], [-6.52, 6.33, 10.21], [0.93, 3.65, 11.2], [-4.65, 7.83, 12.8], [2.79, 4.82, 12.83], [-6.52, 6.39, 16.04], [0.93, 3.38, 16.07], [-4.65, 7.56, 17.67], [2.79, 4.88, 18.65], [0.93, 2.18, 19.64], [0.93, 4.88, 20.62], [-4.65, 9.06, 22.21], [-4.65, 6.05, 22.25], [0.93, 2.24, 25.46], [0.93, 4.61, 25.49], [-4.65, 8.79, 27.09], [-4.65, 6.11, 28.09], [0.93, 3.42, 29.04], [-6.47, 6.08, 30.08], [2.77, 4.82, 31.69], [-4.7, 7.56, 31.55], [-2.79, 5.16, 6.62], [-2.8, 2.14, 6.64], [-0.93, 0.96, 8.24], [-0.93, 3.65, 9.23], [0.93, 6.33, 10.21], [-2.79, 3.65, 11.2], [-0.93, 2.45, 12.8], [-0.93, 4.82, 12.83], [0.93, 6.39, 16.04], [-2.79, 3.38, 16.07], [-0.93, 2.18, 17.67], [-0.93, 4.88, 18.65], [-2.79, 2.18, 19.64], [-2.79, 4.88, 20.62], [-0.93, 3.68, 22.21], [2.79, 6.05, 22.25], [-2.79, 2.24, 25.46], [-2.79, 4.61, 25.49], [-0.93, 3.42, 27.09], [-0.9, 0.73, 28.1], [-2.79, 3.41, 29.04], [0.93, 6.11, 30.02], [-0.96, 4.9, 31.6], [-0.91, 1.94, 31.6], [1.27, 4.26, 45.22], [-6.85, 5.28, 45.21], [-0.93, 3.42, 44.68], [-4.26, 8.56, 43.97], [-1.32, 0.98, 43.97], [0.94, 2.08, 43.34], [-6.9, 5.05, 42.55], [1.32, 4.49, 42.55], [-4.65, 6.11, 41.89], [-4.36, 8.58, 41.26], [-1.21, 0.96, 41.26], [0.94, 2.08, 40.61], [1.26, 4.56, 39.86], [-6.84, 4.98, 39.86], [-4.65, 6.11, 39.11], [-1.29, 0.99, 38.45], [-4.29, 8.55, 38.44], [0.94, 2.08, 37.81], [1.22, 4.55, 37.14], [-6.79, 4.98, 37.14], [-0.93, 3.42, 36.47], [-4.33, 8.59, 35.77], [-1.24, 0.95, 35.77], [0.94, 2.07, 34.88], [-6.8, 4.98, 34.4], [1.23, 4.53, 34.4], [-4.65, 6.11, 33.71], [-2.45, 6.95, 45.22], [-3.12, 2.59, 45.21], [-4.65, 6.11, 44.68], [-0.54, 5.87, 43.97], [-5.04, 3.67, 43.97], [-2.79, 4.77, 43.34], [-3.18, 2.36, 42.55], [-2.4, 7.17, 42.55], [-0.93, 3.42, 41.89], [-0.64, 5.89, 41.26], [-4.94, 3.65, 41.26], [-2.79, 4.77, 40.61], [-2.46, 7.24, 39.86], [-3.12, 2.29, 39.86], [-0.93, 3.42, 39.11], [-5.01, 3.68, 38.45], [-0.56, 5.86, 38.44], [-2.79, 4.77, 37.81], [-2.51, 7.24, 37.13], [-3.06, 2.29, 37.14], [-4.65, 6.11, 36.47], [-0.61, 5.9, 35.77], [-4.96, 3.64, 35.77], [-2.78, 4.77, 34.88], [-3.08, 2.31, 34.4], [-2.5, 7.24, 34.41], [-0.93, 3.42, 33.74]], "relaxed_positions_A": [[-6.51, 5.16, 6.62], [-2.8, 7.52, 6.64], [-0.93, 6.34, 8.24], [-4.65, 3.65, 9.23], [-2.79, 6.33, 10.21], [-2.79, 9.02, 11.2], [-0.93, 7.83, 12.8], [-4.65, 4.82, 12.83], [-2.79, 6.39, 16.04], [-2.79, 8.75, 16.07], [-0.93, 7.56, 17.67], [-4.65, 4.88, 18.65], [-2.79, 7.56, 19.64], [-6.52, 4.88, 20.62], [-4.65, 3.68, 22.21], [-0.93, 6.05, 22.25], [-2.79, 7.62, 25.46], [-2.79, 9.99, 25.49], [-4.65, 3.42, 27.09], [-0.96, 6.1, 28.1], [-2.79, 8.79, 29.04], [-2.83, 6.14, 30.08], [-4.63, 4.65, 31.54], [-0.9, 7.38, 31.66], [0.93, 5.16, 6.62], [0.92, 2.14, 6.64], [-4.66, 6.34, 8.24], [-4.65, 9.03, 9.23], [-6.52, 6.33, 10.21], [0.93, 3.65, 11.2], [-4.65, 7.83, 12.8], [2.79, 4.82, 12.83], [-6.52, 6.39, 16.04], [0.93, 3.38, 16.07], [-4.65, 7.56, 17.67], [2.79, 4.88, 18.65], [0.93, 2.18, 19.64], [0.93, 4.88, 20.62], [-4.65, 9.06, 22.21], [-4.65, 6.05, 22.25], [0.93, 2.24, 25.46], [0.93, 4.61, 25.49], [-4.65, 8.79, 27.09], [-4.65, 6.11, 28.08], [0.93, 3.42, 29.04], [-6.48, 6.07, 30.08], [2.77, 4.83, 31.66], [-4.68, 7.56, 31.54], [-2.79, 5.16, 6.62], [-2.8, 2.14, 6.64], [-0.93, 0.96, 8.24], [-0.93, 3.65, 9.23], [0.93, 6.33, 10.21], [-2.79, 3.65, 11.2], [-0.93, 2.45, 12.8], [-0.93, 4.82, 12.83], [0.93, 6.39, 16.04], [-2.79, 3.38, 16.07], [-0.93, 2.18, 17.67], [-0.93, 4.88, 18.65], [-2.79, 2.18, 19.64], [-2.79, 4.88, 20.62], [-0.93, 3.68, 22.21], [2.79, 6.05, 22.25], [-2.79, 2.24, 25.46], [-2.79, 4.61, 25.49], [-0.93, 3.42, 27.09], [-0.9, 0.73, 28.1], [-2.79, 3.41, 29.04], [0.93, 6.11, 30.01], [-0.96, 4.89, 31.59], [-0.9, 1.94, 31.59], [1.27, 4.26, 45.34], [-6.85, 5.27, 45.34], [-0.93, 3.42, 44.8], [-4.26, 8.55, 44.1], [-1.32, 0.98, 44.09], [0.93, 2.07, 43.46], [-6.9, 5.04, 42.67], [1.32, 4.48, 42.68], [-4.65, 6.11, 42.02], [-4.37, 8.57, 41.39], [-1.21, 0.95, 41.39], [0.93, 2.08, 40.74], [1.26, 4.55, 39.98], [-6.84, 4.98, 39.99], [-4.65, 6.11, 39.2], [-1.29, 0.97, 38.54], [-4.29, 8.56, 38.54], [0.93, 2.08, 37.87], [1.19, 4.56, 37.23], [-6.76, 4.97, 37.23], [-0.93, 3.42, 36.52], [-4.37, 8.61, 35.85], [-1.21, 0.93, 35.85], [0.94, 2.08, 34.89], [-6.73, 4.99, 34.49], [1.17, 4.54, 34.44], [-4.65, 6.11, 33.71], [-2.45, 6.95, 45.34], [-3.13, 2.58, 45.34], [-4.65, 6.11, 44.8], [-0.54, 5.86, 44.1], [-5.04, 3.66, 44.09], [-2.79, 4.76, 43.46], [-3.18, 2.35, 42.67], [-2.4, 7.17, 42.68], [-0.93, 3.42, 42.02], [-0.64, 5.89, 41.39], [-4.94, 3.64, 41.39], [-2.79, 4.77, 40.74], [-2.46, 7.24, 39.98], [-3.12, 2.29, 39.99], [-0.93, 3.42, 39.2], [-5.01, 3.66, 38.54], [-0.57, 5.87, 38.54], [-2.79, 4.77, 37.87], [-2.54, 7.25, 37.23], [-3.04, 2.28, 37.23], [-4.65, 6.11, 36.51], [-0.64, 5.91, 35.85], [-4.93, 3.61, 35.85], [-2.79, 4.76, 34.89], [-3.02, 2.3, 34.44], [-2.57, 7.23, 34.49], [-0.93, 3.42, 33.77]], "largest_force_eV_per_A": 0.066}, "notes_on_the_results": {"warnings": ["The Fermi level has reached r²SCAN's own conduction band, whose carriers hold it back, so the barriers are less sure. The edges are read just behind the relaxed atoms."]}, "run_times": ["structure search with the learned potential PET-MAD and D3 (126 atoms): 210 s on 16 vCPUs (AMD EPYC).", "r²SCAN+rVV10 potentials and edges of a bulk crystal in our DFT code (8 atoms): 6 s on 16 vCPUs (AMD EPYC).", "HSE06 band edges of a bulk crystal in our DFT code (8 atoms): 15 s on 16 vCPUs (AMD EPYC).", "r²SCAN+rVV10 relaxation of a slab in our DFT code, 5 runs (54 to 126 atoms): 62 to 1,212 s each on 16 vCPUs (AMD EPYC, Intel Xeon).", "r²SCAN+rVV10 single point of a slab in our DFT code, 5 runs (54 to 126 atoms): 58 to 963 s each on 16 vCPUs (Intel Xeon)."]}